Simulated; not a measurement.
{"formula": "AgGa2", "space_group": "I4/mcm", "property": "plasma frequency and Fermi velocity", "method": {"name": "r²SCAN", "program": "The DFT code and BoltzTraP2 26.3.1", "known_error": "In our tests on 28 metals, its plasma frequencies missed the measured ones by 13% in the median and were mostly too high, most of all in the magnets Fe and FeSn, at 1.7 and 2.6 times the measured."}, "notes": ["BoltzTraP2 interpolated the bands from 1183 irreducible k-points. The sums over the Fermi surface are at 300 K, without spin–orbit coupling. The plasma frequency is Drude's, unscreened. All electrons are taken to have one mean free path λ, which isn't calculated. Correlations that make electrons heavier are left out."], "structure": {"cell": {"a": 6.319, "c": 5.41}, "sites": [["Ag", "4a", 0, 0, 0.25], ["Ga", "8h", 0.1441, 0.6441, 0]], "relaxed_in": "r²SCAN", "starting_structure": "a guess, made by putting other elements into another crystal's structure, and relaxing or resizing it with learned potentials"}, "values": {"plasma_frequency_eV": 7.6, "rms_fermi_velocity_1e5_m_per_s": 10.6, "resistivity_times_mean_free_path_1e-16_ohm_m2": 9.63, "lowest_plasma_frequency_eV": 7.22, "highest_plasma_frequency_eV": 7.78, "resistivity_times_mean_free_path_along_best_axis_1e-16_ohm_m2": 9.37, "resistivity_times_mean_free_path_along_worst_axis_1e-16_ohm_m2": 10.2}, "ground_state": {"method": "r²SCAN", "program": "dft", "energy_above_hull_meV_per_atom": 114, "magnetic_order": "none"}, "notes_on_the_results": {"notes": ["The plasma frequency is 7.78 eV in the ab plane and 7.22 along c, with a root mean square of 7.60. On their own k-mesh, these sums have 0.36 states per eV and atom at the Fermi level.", "The resistivity times λ is 9.37 × 10⁻¹⁶ Ω m² in the ab plane and 10.2 along c, with a harmonic mean of 9.63.", "The remaining notes are on the crystal's structure and ground state.", "Another structure of this formula, one built by analogy with a form of CuGa₂, in space group P4/mmm, lies 60 meV per atom below the crystal."]}, "run_times": {"this_property": ["r²SCAN single point with band energies, 2 runs (6 atoms, 8×8×8 k-mesh): 12 s (bands at 75 k-points) and 13 s (bands at 180 k-points) on 4 vCPUs (Intel Xeon).", "r²SCAN single point with band energies, 5 runs (6 atoms, 8×8×8 k-mesh): from 5 s to 11 s (both of those: bands at 320 k-points) on 16 vCPUs, summing to 43 s.", "BoltzTraP2, band interpolation and Boltzmann transport, 4 runs (6 atoms, 8 bands): from 9 s (453 irreducible k-points) to 16 s (1,183 irreducible k-points) on 4 vCPUs (AMD EPYC), summing to 47 s.", "Together these used 16 vCPU-minutes."]}}